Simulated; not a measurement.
{"property": "segregation of a dopant, solute or vacancy to a planar fault", "host": "Ru", "host_structure": "hcp", "fault": "I1 stacking fault on (0 0 0 1)", "guest": "a vacancy of Ru", "series": ["Guests on sites of Ru at the I1 stacking fault on (0 0 0 1) in hcp Ru"], "definition": "A segregation energy is that of the cell with the guest at a site, less that with it at the reference, 10.7 Å from the fault's middle. A negative one means that the fault binds the guest.", "method": "r²SCAN, with plane waves and PAW, in a fixed periodic cell of 132 sites, in which the faults lie 23 Å apart and the guest 9.4 Å from its images. The learned potential PET-MAD, which knows no charge, relaxed 15 starts, with the guest or its neighbours pushed off each site. r²SCAN relaxed every atom, from each ideal site, keeping each start's symmetry. The plane waves faded out smoothly about a cutoff of 450 eV, with Gaussian smearing of 0.2 eV, and energies are taken to zero width. It was relaxed on 4×4×1 k-points, and its energy is on 7×7×2. The DFT code's search for lower electronic states ran on each final structure, on the coarser mesh, and included magnetic ones. PBEsol and RPBE repeated the main sites as single points on r²SCAN's structures, at 360 and 360 eV. The structures were scaled by 0.996 for PBEsol and 1.011 for RPBE, which brings the pure host to that functional's own volume. There is no spin–orbit coupling, and no vibration or temperature. Neighbours are listed out to 3.22 Å, or to 1.22 times the nearest one's distance if that is more.", "known_errors": "These segregation energies haven't been checked against measurements. Wider or longer cells, or denser k-meshes, moved the energies of ten substitutional solutes in nonmagnetic elemental metals by 0.005 eV (5%) on average, and at most by 0.02. Larger cells weren't tried in compounds. A search with three times the starts and no symmetry changed one of 13 cases drawn at random, none of them an interstitial, by over 0.01 eV. That was Ni in TiN, by 0.06, which can leave its site in several directions. A metal's expansion is an estimate, corrected by the finer mesh's stress and a guessed stiffness, and can differ by 0.05 Å from its relaxed structure's.", "doubts": ["Some of these results are doubtful; see the notes after them."], "segregation_energy_on_the_site_nearest_the_fault's_middle_eV": {"r2SCAN": -0.145, "PBEsol": -0.142, "RPBE": -0.14}, "agreement": "The methods agree on the sign. They span 0.005, or 4% of their mean size.", "lowest_site_near_the_fault": {"height_ang": -2.17, "segregation_energy_eV": {"r2SCAN": -0.164, "PBEsol": -0.158, "RPBE": -0.154}}, "sites": [{"height_ang": 0.0, "segregation_energy_eV": {"r2SCAN": -0.145, "PBEsol": -0.142, "RPBE": -0.14}, "r2SCAN": {"without_the_guest": {"stacking": "cubic", "neighbours_ang": "6 Ru at 2.673, 6 Ru at 2.704", "bader_charge_e": -0.01}, "neighbours_ang": "4 Ru at 2.632, 2 Ru at 2.639, 4 Ru at 2.725, 2 Ru at 2.734", "segregation_on_the_coarser_mesh_eV": -0.156}}, {"height_ang": -2.17, "segregation_energy_eV": {"r2SCAN": -0.164, "PBEsol": -0.158, "RPBE": -0.154}, "r2SCAN": {"without_the_guest": {"stacking": "hexagonal", "neighbours_ang": "3 Ru at 2.622, 3 Ru at 2.673, 6 Ru at 2.704", "bader_charge_e": 0.0}, "neighbours_ang": "1 Ru at 2.590, 2 Ru at 2.595, 2 Ru at 2.683, 3 Ru at 2.690, 4 Ru at 2.695", "segregation_on_the_coarser_mesh_eV": -0.169}}, {"height_ang": -4.28, "segregation_energy_eV": {"r2SCAN": 0.017}, "r2SCAN": {"without_the_guest": {"stacking": "hexagonal", "neighbours_ang": "3 Ru at 2.622, 3 Ru at 2.643, 6 Ru at 2.704", "bader_charge_e": 0.01}, "neighbours_ang": "2 Ru at 2.577, 1 Ru at 2.584, 2 Ru at 2.614, 1 Ru at 2.623, 2 Ru at 2.679, 2 Ru at 2.688, 2 Ru at 2.694", "segregation_on_the_coarser_mesh_eV": -0.019}}, {"height_ang": -8.55, "segregation_energy_eV": {"r2SCAN": -0.058}, "r2SCAN": {"without_the_guest": {"stacking": "hexagonal", "neighbours_ang": "3 Ru at 2.641, 3 Ru at 2.649, 6 Ru at 2.704", "bader_charge_e": 0.0}, "neighbours_ang": "3 Ru at 2.613, 2 Ru at 2.619, 1 Ru at 2.629, 2 Ru at 2.679, 2 Ru at 2.692, 2 Ru at 2.702", "segregation_on_the_coarser_mesh_eV": -0.077}}, {"height_ang": -10.68, "role": "the reference", "stands_at_eV": 0.0, "r2SCAN": {"without_the_guest": {"stacking": "hexagonal", "neighbours_ang": "6 Ru at 2.640, 6 Ru at 2.704", "bader_charge_e": 0.0}, "neighbours_ang": "1 Ru at 2.604, 3 Ru at 2.611, 2 Ru at 2.616, 5 Ru at 2.689, 1 Ru at 2.692"}}], "relaxation_volume_at_the_reference_from_the_cell's_pressure_r2SCAN_ang3": -4.2, "clean_fault_r2SCAN": {"energy_mJ_per_m2": 353, "expansion_along_the_normal_ang": 0.04, "volume_for_each_site_ang3": 13.52}, "perfect_crystal_r2SCAN": {"space_group": "P6_3/mmc (194)", "unstrained_cell_to_which_the_indices_refer": {"a_ang": 2.704, "b_ang": 2.704, "c_ang": 4.263, "alpha": 90.0, "beta": 90.0, "gamma": 120.0}, "bulk_modulus_at_fixed_shape_and_sites_GPa": 338}, "structures_r2SCAN": {"about": "The atoms are those nearest the guest, in Å from it, with z along the fault's normal.", "cell_ang": [[8.113, -4.684, 0.0], [0.0, 9.368, 0.0], [-1.352, 0.781, 23.483]], "at_a_height_of_0.0_ang": ["Ru 0.004 1.528 -2.143", "Ru 1.321 0.768 2.143", "Ru -1.321 -0.768 -2.143", "Ru -0.004 -1.528 2.143", "Ru -1.330 0.768 2.147", "Ru 1.330 -0.768 -2.146", "Ru 2.725 0.002 0.002", "Ru 1.361 -2.361 0.002", "Ru -2.725 -0.002 -0.002", "Ru -1.361 2.361 -0.002", "Ru 1.367 2.367 0.000", "Ru -1.367 -2.367 0.000", "Ru 2.690 -1.553 2.156", "Ru -2.690 1.553 -2.156", "Ru -0.003 3.113 2.157", "Ru 2.697 1.554 -2.157", "Ru -2.697 -1.554 2.157", "Ru 0.003 -3.113 -2.157", "Ru 0.007 -0.004 -4.267", "Ru -0.007 0.004 4.267", "Ru 1.347 -3.905 2.172", "Ru -1.347 3.905 -2.172", "Ru 2.713 -3.126 -2.170", "Ru 4.064 -0.787 -2.170", "Ru -4.064 0.787 2.170", "Ru -2.713 3.126 2.170", "Ru 0.000 4.684 0.000", "Ru 4.056 -2.342 0.000"], "at_the_reference": ["Ru -1.310 0.757 2.119", "Ru -0.002 -1.524 -2.119", "Ru 1.319 0.765 -2.119", "Ru -1.323 0.764 -2.121", "Ru 1.330 0.759 2.121", "Ru 0.008 -1.531 2.121", "Ru -2.687 -0.003 -0.001", "Ru -1.340 2.329 -0.001", "Ru -1.344 -2.330 0.000", "Ru 1.347 2.329 0.000", "Ru 1.347 -2.330 0.000", "Ru 2.692 -0.001 0.000", "Ru -2.686 -1.561 2.116", "Ru 2.692 -1.554 -2.113", "Ru 0.009 3.107 2.116", "Ru -2.696 -1.555 -2.114", "Ru 0.000 3.113 -2.114", "Ru 2.705 -1.561 2.115", "Ru -0.006 0.004 -4.245", "Ru 0.008 -0.004 4.254", "Ru -4.051 0.779 2.125", "Ru -2.700 3.119 2.125", "Ru 4.059 0.785 -2.125", "Ru 1.350 -3.907 -2.125", "Ru -2.711 3.126 -2.124", "Ru 1.361 -3.913 2.126", "Ru -4.052 2.340 0.000", "Ru 0.003 -4.684 0.000"]}, "notes_on_the_results": {"doubts": ["The two farthest sites differ by 0.058 eV, or 35% of the largest energy near the fault, so the reference is that uncertain."]}, "run_times": ["r²SCAN relaxation of the perfect crystal, in the DFT code (2 atoms): 19 s on 8 vCPUs (AMD EPYC).", "r²SCAN relaxation of a fault, with single points of it and of the perfect crystal, in the DFT code (11 atoms): 214 s on 16 vCPUs (AMD EPYC).", "a search of a guest's sites and forms on the learned potential PET-MAD (132 atoms): 47 s on 16 vCPUs (AMD EPYC).", "r²SCAN runs of the wide cell without a guest, in the DFT code, 2 runs (132 atoms): 173 to 324 s each on 16 vCPUs (AMD EPYC).", "r²SCAN relaxation and single point of a guest at one site, in the DFT code, 5 runs (131 atoms): 2,102 to 2,557 s each on 16 vCPUs (AMD EPYC).", "PBEsol search for the perfect crystal's volume, in the DFT code (2 atoms): 7 s on 8 vCPUs (AMD EPYC).", "PBEsol single points on r²SCAN's structures, in the DFT code, 3 runs (131 atoms): 669 to 846 s each on 16 vCPUs (AMD EPYC).", "RPBE search for the perfect crystal's volume, in the DFT code (2 atoms): 9 s on 8 vCPUs (AMD EPYC).", "RPBE single points on r²SCAN's structures, in the DFT code, 3 runs (131 atoms): 604 to 1,114 s each on 16 vCPUs (AMD EPYC, Intel Xeon)."]}